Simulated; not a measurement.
{"material": "P6₃/mmc Zr₂N₂S(10-10) on P6₃mc CdSe(10-10)", "family": "junctions of semiconductors and insulators", "design": {"substrate": "CdSe", "film": "Zr2N2S", "fit": 1}, "method": "One abrupt interface between two stoichiometric slabs in vacuum, at 0 K, with the film strained to the substrate. Indices are on the axes of each space group's standard setting. Each crystal was relaxed beforehand in r²SCAN+rVV10 in VASP. The learned potential PET-MAD ranked its faces and endings, and with D3 chose the arrangement, and but for magnetic metals and some other magnets set the film's thinning and inner displacements and each slab's far face, which DFT holds as they are. r²SCAN+rVV10 in our DFT code (PAW, 480 eV, dipole correction) relaxed up to 6 Å on each side of the interface, and the same atoms of each slab alone, for up to three pairs of endings. The values are those of the pair with the highest work of separation less the cost of its two cuts, which is the potential's less what the bare slabs gain in DFT. Band edges are those of the unstrained bulk crystals in HSE06, plus any spin–orbit shift from r²SCAN in VASP, lined up by the atoms' potentials in each slab's middle, and followed to the interface along any field there.", "check_against_measurements": {"summary": "The valence offsets were compared with published measurements on 103 pairs, whatever face was measured, and the conduction offsets on 40, many of them derived from measured gaps. They were 0.91 and 0.93 eV off (root mean square). Half of the valence offsets were within 0.38 eV, but 19 missed by over 1 eV, and the worst by 3.9 eV. Sorted afterwards, those with a face that is said to be made neutral by a partly filled plane, or with a warning of a field, did no better than predicting no change, and those with a gap of over 6 eV were about 1.2 eV off. The work and the dipole are unchecked. About a fifth of the library was added after this comparison: most of its magnets, ordered alloys and semimetals, every crystal of over 24 atoms, and those with Pr, Nd or a noble gas.", "properties": {"valence offset": {"bar": "missed, with a mean error in a change of 0.92 eV, against a bar of 0.35 and 1.76 for predicting no change", "least_change_taken_as_resolved": "0.95 eV"}, "conduction offset": {"bar": "missed, with a mean error in a change of 0.70 eV, against a bar of 0.35 and 1.42 for predicting no change", "least_change_taken_as_resolved": "0.95 eV"}}}, "warnings": ["Nothing tests how far the two crystals would react in time, or whether this interface could be grown. Other faces, endings or oxygen contents can give very different values."], "caution": "Some of these results are doubtful; see the notes after them.", "substrate": {"formula": "CdSe", "space_group": "P6_3mc", "lattice_lengths_A": [4.328, 4.328, 7.049], "face": "(10-10)", "cells_in_the_ending": 1, "outer_planes_before_relaxing": "CdSe, CdSe at 1.2 Å", "on_the_relaxed_bare_face": "each element's outermost atom lies at a depth of 0.0 Å for Se and 0.8 Å for Cd", "hse06_gap_eV": 1.46, "r2scan_rvv10_gap_without_spin_orbit_coupling_eV": 1.08, "spin_orbit_coupling_included": true, "bare_ionisation_energy_eV": 6.23, "bare_electron_affinity_eV": 4.77}, "film": {"formula": "Zr2N2S", "space_group": "P6_3/mmc", "lattice_lengths_A": [3.612, 3.612, 12.842], "face": "(10-10)", "cells_in_the_ending": 1, "outer_planes_before_relaxing": "S, Zr₂N₂ at 1.0 Å, Zr₂N₂ at 2.1 Å (the cut goes through a plane of S₂, and leaves it partly filled, with S)", "on_the_relaxed_bare_face": "each element's outermost atom lies at a depth of 0.0 Å for S, 1.0 Å for N and 1.2 Å for Zr", "note": "The lattice lengths are the unstrained crystal's, and the bare levels the strained film's.", "hse06_gap_eV": 1.43, "r2scan_rvv10_gap_without_spin_orbit_coupling_eV": 0.88, "spin_orbit_coupling_included": true, "bare_ionisation_energy_eV": 5.7, "bare_electron_affinity_eV": 4.27}, "fit": "2 cells of Zr₂N₂S(10-10) on 3 of CdSe(10-10), with [1-210] along [0001], in 91.5 Å² and 232 atoms; the film is strained by +1.1% and −2.4% in the plane and +1.2% along its normal", "values": {"valence_offset_eV": 0.71, "conduction_offset_eV": 0.68, "work_of_separation_J_per_m2": 0.46, "shortest_distance_across_A": 2.8, "interface_dipole_eV": 0.18, "alignment": "staggered (type II), with the lower conduction edge in CdSe and the higher valence edge in Zr₂N₂S"}, "standard_errors": {}, "definitions": {"valence_offset_eV": "The film's valence edge less the substrate's.", "conduction_offset_eV": "The film's conduction edge less the substrate's.", "work_of_separation_J_per_m2": "The energy to part the interface into two relaxed slabs, with the film still strained.", "shortest_distance_across_A": "The shortest distance between an atom of the substrate and one of the film.", "interface_dipole_eV": "How far joining raises the film's levels against the substrate's, from where a common vacuum level puts them."}, "search": ["the learned potential PET-MAD, with D3's dispersion, relaxed 32 placings, and has a work of separation of 0.50 J/m² for this one", "CdSe ends, before relaxing and in one cell of its face, in CdSe, CdSe at 1.2 Å", "Zr₂N₂S ends, before relaxing and in one cell of its face, in S, Zr₂N₂ at 1.0 Å, Zr₂N₂ at 2.1 Å (the cut goes through a plane of S₂, and leaves it partly filled, with S)"], "other_endings": [], "bonding": "shortest distance across 2.80 Å (S–Cd, the film's atom first); contacts within 1.17 times their covalent radii and 0.7 Å of both atoms' shortest: S–Cd 1.1 per nm² at 2.80 Å, Zr–Se 2.2 per nm² at 2.88 Å", "structure": {"cell_A": [[0.0, 7.049, 0.0], [-12.985, 0.0, 0.0], [0.0, 0.0, 60.48]], "symbols": "Cd Se Cd Se Cd Se Cd Se Cd Se Cd Se Cd Se Cd Se Cd Se Cd Se Cd Se Cd Se Cd Se Cd Se Cd Se Cd Se Cd Se Cd Se Cd Se Cd Se Cd Se Cd Se Cd Se Cd Se Cd Se Cd Se Cd Se Cd Se Cd Se Cd Se Cd Se Cd Se Cd Se Cd Se Cd Se Cd Se S Zr Zr N N Zr Zr N N S S Zr Zr N N Zr Zr N N S S Zr Zr N N Zr Zr N N S S Zr Zr N N Zr Zr N N S S Zr Zr N N Zr Zr N N S S Zr Zr N N Zr Zr N N S S Zr Zr N N Zr Zr N N S S Zr Zr N N Zr Zr N N S S Zr Zr N N Zr Zr N N S S Zr Zr N N Zr Zr N N S S Zr Zr N N Zr Zr N N S S Zr Zr N N Zr Zr N N S S Zr Zr N N Zr Zr N N S S Zr Zr N N Zr Zr N N S S Zr Zr N N Zr Zr N N S S Zr Zr N N Zr Zr N N S", "substrate_atoms": 72, "positions_from_the_learned_potential_A": [[-6.49, 6.54, 7.48], [-6.49, 4.15, 6.64], [-8.66, 3.52, 7.99], [-8.66, 0.8, 8.11], [-4.33, 7.0, 10.63], [-4.33, 4.35, 10.54], [-6.49, 3.52, 11.82], [-6.49, 0.87, 11.82], [-6.49, 7.05, 14.32], [-6.49, 4.39, 14.32], [-8.66, 3.52, 15.57], [-8.66, 0.87, 15.57], [-4.33, 7.05, 18.07], [-4.33, 4.39, 18.07], [-6.49, 3.52, 19.32], [-6.49, 0.87, 19.32], [-6.49, 7.05, 21.82], [-6.49, 4.39, 21.82], [-8.66, 3.34, 22.81], [-8.66, 0.77, 23.14], [-4.18, 0.01, 25.64], [-4.2, 4.37, 25.57], [-6.49, 3.3, 26.16], [-6.45, 0.81, 26.78], [-2.16, 6.54, 7.48], [-2.16, 4.15, 6.64], [-4.33, 3.52, 7.99], [-4.33, 0.8, 8.11], [-12.98, 7.0, 10.63], [-0.0, 4.35, 10.54], [-2.16, 3.52, 11.82], [-2.16, 0.87, 11.82], [-2.16, 7.05, 14.32], [-2.16, 4.39, 14.32], [-4.33, 3.52, 15.57], [-4.33, 0.87, 15.57], [-0.0, 7.05, 18.07], [-0.0, 4.39, 18.07], [-2.16, 3.52, 19.32], [-2.16, 0.87, 19.32], [-2.16, 7.05, 21.82], [-2.16, 4.39, 21.82], [-4.32, 3.5, 23.03], [-4.33, 0.85, 23.12], [-0.29, 6.99, 25.6], [-12.9, 4.34, 25.61], [-2.06, 3.06, 26.37], [-2.22, 0.66, 27.22], [-10.82, 6.54, 7.48], [-10.82, 4.15, 6.64], [-12.99, 3.52, 7.99], [-12.98, 0.8, 8.11], [-8.66, 7.0, 10.63], [-8.66, 4.35, 10.54], [-10.82, 3.52, 11.82], [-10.82, 0.87, 11.82], [-10.82, 7.05, 14.32], [-10.82, 4.39, 14.32], [-12.99, 3.52, 15.57], [-12.99, 0.87, 15.57], [-8.66, 7.05, 18.07], [-8.66, 4.39, 18.07], [-10.82, 3.52, 19.32], [-10.82, 0.87, 19.32], [-10.82, 7.05, 21.82], [-10.82, 4.39, 21.82], [-12.98, 3.51, 23.06], [-0.02, 0.84, 23.11], [-8.75, 0.01, 25.77], [-8.57, 4.47, 25.2], [-10.55, 3.27, 26.33], [-11.05, 0.78, 26.76], [-2.33, 6.28, 53.84], [-0.52, 0.99, 52.66], [-4.12, 0.99, 52.66], [-6.16, 0.99, 52.86], [-11.47, 0.99, 52.86], [-10.93, 6.28, 51.83], [-6.71, 6.28, 51.83], [-4.56, 6.28, 51.61], [-0.08, 6.28, 51.61], [-2.32, 1.0, 50.55], [-8.82, 1.0, 51.04], [-0.42, 6.29, 49.55], [-4.23, 6.29, 49.55], [-6.44, 6.29, 49.67], [-11.19, 6.29, 49.67], [-10.73, 1.0, 48.59], [-6.9, 1.0, 48.59], [-4.72, 1.0, 48.51], [-12.91, 1.0, 48.51], [-2.32, 6.29, 47.49], [-8.82, 6.29, 47.53], [-0.41, 0.99, 46.46], [-4.24, 1.01, 46.46], [-6.44, 0.99, 46.48], [-11.19, 1.01, 46.48], [-10.74, 6.3, 45.4], [-6.9, 6.28, 45.4], [-4.7, 6.3, 45.38], [-12.93, 6.28, 45.38], [-2.32, 1.0, 44.32], [-8.82, 1.0, 44.36], [-0.41, 6.28, 43.29], [-4.24, 6.3, 43.29], [-6.44, 6.28, 43.31], [-11.19, 6.3, 43.31], [-10.74, 1.01, 42.23], [-6.9, 0.99, 42.23], [-4.7, 1.01, 42.21], [-12.93, 0.99, 42.21], [-2.32, 6.29, 41.16], [-8.82, 6.29, 41.2], [-0.41, 0.99, 40.12], [-4.24, 1.01, 40.12], [-6.44, 0.99, 40.15], [-11.19, 1.01, 40.14], [-10.74, 6.3, 39.06], [-6.9, 6.28, 39.06], [-4.7, 6.3, 39.04], [-12.93, 6.28, 39.04], [-2.32, 1.0, 37.99], [-8.82, 1.0, 38.03], [-0.41, 2.76, 36.96], [-4.24, 2.77, 36.96], [-6.44, 2.76, 36.98], [-11.19, 2.77, 36.98], [-10.74, 1.01, 35.9], [-6.9, 0.99, 35.9], [-4.7, 1.01, 35.88], [-12.93, 0.99, 35.88], [-2.32, 6.29, 34.82], [-8.82, 6.29, 34.86], [-0.42, 1.0, 33.76], [-4.23, 1.0, 33.77], [-6.42, 1.0, 33.84], [-11.21, 1.0, 33.84], [-10.72, 6.3, 32.79], [-6.91, 6.3, 32.79], [-4.7, 6.28, 32.7], [-12.93, 6.28, 32.69], [-2.32, 1.0, 31.47], [-8.81, 1.0, 31.75], [-0.25, 2.77, 30.57], [-4.4, 2.77, 30.56], [-6.55, 2.73, 30.71], [-11.09, 2.74, 30.73], [-10.71, 0.99, 29.59], [-6.89, 0.97, 29.59], [-4.84, 1.0, 29.58], [-12.77, 1.01, 29.57], [-8.79, 6.17, 28.6], [-2.33, 2.76, 53.84], [-0.52, 4.52, 52.66], [-4.12, 4.52, 52.66], [-6.16, 4.52, 52.86], [-11.47, 4.52, 52.86], [-10.93, 2.76, 51.83], [-6.71, 2.76, 51.83], [-4.56, 2.76, 51.61], [-0.08, 2.76, 51.61], [-2.32, 4.52, 50.55], [-8.82, 4.52, 51.04], [-0.42, 2.76, 49.55], [-4.23, 2.77, 49.55], [-6.44, 2.76, 49.67], [-11.19, 2.76, 49.67], [-10.73, 4.53, 48.59], [-6.9, 4.53, 48.59], [-4.72, 4.53, 48.51], [-12.91, 4.52, 48.51], [-2.32, 2.77, 47.49], [-8.82, 2.77, 47.53], [-0.41, 4.52, 46.46], [-4.24, 4.53, 46.46], [-6.44, 4.52, 46.48], [-11.19, 4.54, 46.48], [-10.74, 2.77, 45.4], [-6.9, 2.75, 45.4], [-4.7, 2.77, 45.38], [-12.93, 2.76, 45.38], [-2.32, 4.53, 44.32], [-8.82, 4.53, 44.36], [-0.41, 2.76, 43.29], [-4.24, 2.77, 43.29], [-6.44, 2.76, 43.31], [-11.19, 2.77, 43.31], [-10.74, 4.54, 42.23], [-6.9, 4.52, 42.23], [-4.7, 4.53, 42.21], [-12.93, 4.52, 42.21], [-2.32, 2.77, 41.16], [-8.82, 2.77, 41.2], [-0.41, 4.52, 40.12], [-4.24, 4.53, 40.12], [-6.44, 4.52, 40.15], [-11.19, 4.54, 40.14], [-10.74, 2.77, 39.06], [-6.9, 2.75, 39.06], [-4.7, 2.77, 39.04], [-12.93, 2.76, 39.04], [-2.32, 4.53, 37.99], [-8.82, 4.53, 38.03], [-0.41, 6.28, 36.96], [-4.24, 6.3, 36.96], [-6.44, 6.28, 36.98], [-11.19, 6.3, 36.98], [-10.74, 4.54, 35.9], [-6.9, 4.52, 35.9], [-4.7, 4.53, 35.88], [-12.93, 4.52, 35.88], [-2.32, 2.77, 34.82], [-8.82, 2.77, 34.86], [-0.4, 4.53, 33.77], [-4.25, 4.53, 33.78], [-6.44, 4.52, 33.84], [-11.2, 4.53, 33.84], [-10.72, 2.76, 32.79], [-6.91, 2.75, 32.78], [-4.71, 2.77, 32.7], [-12.93, 2.77, 32.7], [-2.33, 4.52, 31.37], [-8.81, 4.53, 31.8], [-0.26, 6.29, 30.55], [-4.37, 6.28, 30.56], [-6.52, 6.31, 30.73], [-11.1, 6.32, 30.73], [-10.65, 4.53, 29.74], [-6.98, 4.54, 29.73], [-4.94, 4.52, 29.48], [-12.7, 4.53, 29.5], [-8.84, 2.85, 28.55]], "relaxed_positions_A": [[-6.49, 6.54, 7.48], [-6.49, 4.15, 6.64], [-8.66, 3.52, 7.99], [-8.66, 0.8, 8.11], [-4.33, 7.0, 10.63], [-4.33, 4.35, 10.54], [-6.49, 3.52, 11.82], [-6.49, 0.87, 11.82], [-6.49, 7.05, 14.32], [-6.49, 4.39, 14.32], [-8.66, 3.52, 15.57], [-8.66, 0.87, 15.57], [-4.33, 7.05, 18.07], [-4.33, 4.39, 18.07], [-6.49, 3.52, 19.32], [-6.49, 0.87, 19.32], [-6.49, 7.05, 21.82], [-6.49, 4.39, 21.82], [-8.66, 3.34, 22.81], [-8.66, 0.77, 23.13], [-4.21, 0.04, 25.65], [-4.17, 4.4, 25.55], [-6.47, 3.33, 26.17], [-6.46, 0.85, 26.78], [-2.16, 6.54, 7.48], [-2.16, 4.15, 6.64], [-4.33, 3.52, 7.99], [-4.33, 0.8, 8.11], [-12.98, 7.0, 10.63], [-0.0, 4.35, 10.54], [-2.16, 3.52, 11.82], [-2.16, 0.87, 11.82], [-2.16, 7.05, 14.32], [-2.16, 4.39, 14.32], [-4.33, 3.52, 15.57], [-4.33, 0.87, 15.57], [0.0, 7.05, 18.07], [0.0, 4.39, 18.07], [-2.16, 3.52, 19.32], [-2.16, 0.87, 19.32], [-2.16, 7.05, 21.82], [-2.16, 4.39, 21.82], [-4.32, 3.5, 23.03], [-4.33, 0.85, 23.11], [-0.28, 7.01, 25.61], [-12.88, 4.36, 25.6], [-2.03, 3.11, 26.39], [-2.22, 0.69, 27.19], [-10.82, 6.54, 7.48], [-10.82, 4.15, 6.64], [-12.99, 3.52, 7.99], [-12.98, 0.8, 8.11], [-8.66, 7.0, 10.63], [-8.66, 4.35, 10.54], [-10.82, 3.52, 11.82], [-10.82, 0.87, 11.82], [-10.82, 7.05, 14.32], [-10.82, 4.39, 14.32], [-12.99, 3.52, 15.57], [-12.99, 0.87, 15.57], [-8.66, 7.05, 18.07], [-8.66, 4.39, 18.07], [-10.82, 3.52, 19.32], [-10.82, 0.87, 19.32], [-10.82, 7.05, 21.82], [-10.82, 4.39, 21.82], [-12.98, 3.51, 23.07], [-0.02, 0.85, 23.1], [-8.76, 0.04, 25.81], [-8.54, 4.5, 25.17], [-10.51, 3.29, 26.32], [-11.07, 0.82, 26.77], [-2.33, 6.28, 53.85], [-0.53, 0.99, 52.67], [-4.12, 0.98, 52.67], [-6.16, 0.99, 52.88], [-11.47, 0.99, 52.88], [-10.93, 6.27, 51.84], [-6.71, 6.27, 51.84], [-4.57, 6.27, 51.63], [-0.08, 6.27, 51.63], [-2.33, 0.99, 50.56], [-8.82, 0.99, 51.05], [-0.42, 6.28, 49.57], [-4.23, 6.28, 49.57], [-6.44, 6.28, 49.69], [-11.19, 6.28, 49.69], [-10.73, 0.99, 48.6], [-6.9, 0.99, 48.61], [-4.72, 0.99, 48.53], [-12.92, 0.99, 48.53], [-2.33, 6.28, 47.5], [-8.82, 6.28, 47.55], [-0.41, 0.98, 46.47], [-4.24, 1.0, 46.47], [-6.44, 0.98, 46.49], [-11.2, 1.0, 46.49], [-10.74, 6.29, 45.41], [-6.9, 6.27, 45.41], [-4.7, 6.29, 45.39], [-12.93, 6.27, 45.39], [-2.33, 0.99, 44.34], [-8.82, 0.99, 44.38], [-0.41, 6.27, 43.31], [-4.24, 6.29, 43.31], [-6.44, 6.27, 43.33], [-11.2, 6.29, 43.33], [-10.74, 1.0, 42.24], [-6.9, 0.98, 42.24], [-4.7, 1.0, 42.22], [-12.93, 0.98, 42.22], [-2.33, 6.28, 41.17], [-8.82, 6.28, 41.21], [-0.41, 0.98, 40.14], [-4.24, 1.0, 40.14], [-6.44, 0.98, 40.16], [-11.2, 1.0, 40.16], [-10.74, 6.29, 39.08], [-6.9, 6.27, 39.08], [-4.7, 6.29, 39.06], [-12.93, 6.27, 39.06], [-2.33, 0.99, 38.0], [-8.82, 0.99, 38.05], [-0.41, 2.75, 36.97], [-4.24, 2.76, 36.97], [-6.44, 2.75, 36.99], [-11.2, 2.76, 36.99], [-10.74, 1.0, 35.91], [-6.9, 0.98, 35.91], [-4.7, 1.0, 35.89], [-12.93, 0.98, 35.89], [-2.33, 6.28, 34.84], [-8.82, 6.28, 34.88], [-0.42, 0.99, 33.78], [-4.24, 0.99, 33.78], [-6.43, 0.99, 33.85], [-11.2, 1.0, 33.85], [-10.72, 6.29, 32.81], [-6.92, 6.29, 32.82], [-4.7, 6.27, 32.72], [-12.94, 6.28, 32.71], [-2.32, 1.0, 31.48], [-8.82, 0.99, 31.78], [-0.25, 2.76, 30.59], [-4.4, 2.76, 30.58], [-6.56, 2.73, 30.73], [-11.08, 2.74, 30.74], [-10.72, 0.98, 29.63], [-6.91, 0.97, 29.63], [-4.85, 0.99, 29.61], [-12.77, 1.0, 29.6], [-8.79, 6.17, 28.59], [-2.33, 2.75, 53.85], [-0.53, 4.51, 52.67], [-4.12, 4.51, 52.67], [-6.16, 4.51, 52.88], [-11.47, 4.51, 52.88], [-10.93, 2.75, 51.84], [-6.71, 2.75, 51.84], [-4.57, 2.75, 51.63], [-0.08, 2.75, 51.63], [-2.33, 4.51, 50.56], [-8.82, 4.51, 51.05], [-0.42, 2.75, 49.57], [-4.23, 2.76, 49.57], [-6.44, 2.76, 49.69], [-11.19, 2.76, 49.69], [-10.73, 4.52, 48.6], [-6.9, 4.52, 48.61], [-4.72, 4.52, 48.53], [-12.92, 4.51, 48.53], [-2.33, 2.76, 47.5], [-8.82, 2.76, 47.55], [-0.41, 4.51, 46.47], [-4.24, 4.53, 46.47], [-6.44, 4.51, 46.49], [-11.2, 4.53, 46.49], [-10.74, 2.76, 45.41], [-6.9, 2.75, 45.41], [-4.7, 2.76, 45.39], [-12.93, 2.75, 45.39], [-2.33, 4.52, 44.34], [-8.82, 4.52, 44.38], [-0.41, 2.75, 43.31], [-4.24, 2.76, 43.31], [-6.44, 2.75, 43.33], [-11.2, 2.76, 43.33], [-10.74, 4.53, 42.24], [-6.9, 4.51, 42.24], [-4.7, 4.52, 42.22], [-12.93, 4.51, 42.22], [-2.33, 2.76, 41.17], [-8.82, 2.76, 41.21], [-0.41, 4.51, 40.14], [-4.24, 4.53, 40.14], [-6.44, 4.51, 40.16], [-11.2, 4.53, 40.16], [-10.74, 2.76, 39.08], [-6.9, 2.75, 39.08], [-4.7, 2.76, 39.06], [-12.93, 2.75, 39.06], [-2.33, 4.52, 38.0], [-8.82, 4.52, 38.05], [-0.41, 6.27, 36.97], [-4.24, 6.29, 36.97], [-6.44, 6.27, 36.99], [-11.2, 6.29, 36.99], [-10.74, 4.53, 35.91], [-6.9, 4.51, 35.91], [-4.7, 4.52, 35.89], [-12.93, 4.51, 35.89], [-2.33, 2.76, 34.84], [-8.82, 2.76, 34.88], [-0.4, 4.52, 33.79], [-4.25, 4.52, 33.79], [-6.44, 4.51, 33.85], [-11.2, 4.52, 33.85], [-10.71, 2.75, 32.81], [-6.92, 2.74, 32.8], [-4.71, 2.76, 32.71], [-12.93, 2.76, 32.72], [-2.33, 4.52, 31.39], [-8.82, 4.52, 31.82], [-0.27, 6.28, 30.58], [-4.38, 6.27, 30.58], [-6.54, 6.29, 30.75], [-11.09, 6.3, 30.74], [-10.66, 4.53, 29.75], [-6.98, 4.53, 29.74], [-4.93, 4.51, 29.5], [-12.71, 4.52, 29.51], [-8.85, 2.86, 28.54]], "largest_force_eV_per_A": 0.029}, "notes_on_the_results": {"warnings": ["Zr₂N₂S's bare levels, and so the dipole, are those of its partly filled plane, and may be far from a real surface's. So may the line-up, where the crystals hardly bond."]}, "run_times": ["structure search with the learned potential PET-MAD and D3 (232 atoms): 615 s on 16 vCPUs (AMD EPYC).", "r²SCAN+rVV10 potentials and edges of a bulk crystal in our DFT code, 2 runs (4 to 10 atoms): 6 to 8 s each on 16 vCPUs (AMD EPYC).", "HSE06 band edges of a bulk crystal in our DFT code, 2 runs (4 to 10 atoms): 9 to 26 s each on 16 vCPUs (AMD EPYC, Intel Xeon).", "r²SCAN+rVV10 relaxation of a slab in our DFT code, 3 runs (72 to 232 atoms): 114 to 1,396 s each on 16 vCPUs (Intel Xeon).", "r²SCAN+rVV10 single point of a slab in our DFT code, 3 runs (72 to 232 atoms): 96 to 1,301 s each on 16 vCPUs (Intel Xeon)."]}